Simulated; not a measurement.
{"formula": "Li4SiSe4", "space_group": "Cmcm", "property": "band gap", "method": {"name": "HSE06, without phonons or spin–orbit coupling, but for the values that name the coupling", "program": "dft", "known_error": "In our tests on 150 semiconductors to which it gave 1 to 4 eV, HSE06 missed the measured gap by 0.3 eV on average, and was up to about 1 eV too narrow in ionic ones."}, "notes": ["HSE06's band edges were sought on its k-mesh, at points where the ground state's bands lie at or near their edges, and where its own levels pointed to a narrower gap. So a place that symmetry doesn't fix is usually taken from those bands, and is only rough.", "Coordinates of k are in the reciprocal axes of the conventional cell."], "structure": {"cell": {"a": 9.885, "b": 9.595, "c": 8.09}, "sites": [["Li", "8e", 0.1681, 0, 0], ["Li", "8g", 0.1547, 0.2681, 0.25], ["Si", "4c", 0, 0.6625, 0.25], ["Se", "8f", 0, 0.2029, 0.5165], ["Se", "8g", 0.193, 0.5346, 0.25]], "relaxed_in": "r²SCAN", "starting_structure": "a guess, made by putting other elements into a known structure and scaling its cell"}, "values": {"band_gap_eV": 2.94, "gap_type": "indirect", "valence_top_at": "Γ", "conduction_bottom_at": "zone-boundary point k = (1, 0, 0)", "least_direct_gap_eV": 3.17, "least_direct_gap_at": "near k = (0, 0.75, 0)", "band_gap_with_spin_orbit_eV": 2.91}, "ground_state": {"method": "r²SCAN", "program": "dft", "energy_above_hull_meV_per_atom": 45, "band_gap_eV": 2.44, "magnetic_order": "none"}, "notes_on_the_results": {"notes": ["The gap with spin–orbit coupling is HSE06's, less the 0.03 eV that the coupling takes from the gap in r²SCAN on this structure.", "The remaining notes are on the crystal's structure and ground state.", "The crystal lies 45 meV per atom above another structure of this formula, one from our own calculations in space group P4_2/nmc."]}, "run_times": {"this_property": ["HSE06 single point with band energies (18 atoms, 32 k-points, bands at 1 k-point): 26 s on 16 vCPUs (Intel Xeon).", "r²SCAN+SOC single point with band energies (18 atoms, 32 k-points, with a search for the band edges over many further k-points): 27 s on 16 vCPUs (Intel Xeon).", "Together these used 14 vCPU-minutes.", "Of these, the runs added for a study of the band edges with spin–orbit coupling (methods run: r²SCAN+SOC) used 7.2 vCPU-minutes.", "A calculation may also rest on runs that weren't added for it."]}}